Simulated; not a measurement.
{"material": "P6/mmm YCu₅(10-10) on I4/mmm Sr₄P₂O(101)", "family": "metals on semiconductors and insulators", "design": {"substrate": "Sr4P2O", "film": "YCu5", "fit": 1}, "method": "One abrupt interface between two stoichiometric slabs in vacuum, at 0 K, with the film strained to the substrate. Indices are on the axes of each space group's standard setting. Each crystal was relaxed beforehand in r²SCAN+rVV10 in VASP. The learned potential PET-MAD ranked its faces and endings, and with D3 chose the arrangement, and but for magnetic metals and some other magnets set the film's thinning and inner displacements and each slab's far face, which DFT holds as they are. r²SCAN+rVV10 in our DFT code (PAW, 480 eV, dipole correction) relaxed up to 6 Å on each side of the interface, and the same atoms of each slab alone, for up to three pairs of endings. The values are those of the pair with the highest work of separation less the cost of its two cuts, which is the potential's less what the bare slabs gain in DFT. Band edges are those of the unstrained bulk crystals in HSE06, plus any spin–orbit shift from r²SCAN in VASP, lined up by the atoms' potentials in each slab's middle, and followed to the interface along any field there.", "check_against_measurements": {"summary": "The barriers were compared with published measurements on 249 pairs, whatever face was measured and with a pair's two barriers related by its measured gap, and were 0.45 eV off for electrons and 0.53 for holes (root mean square), with the largest misses on wide gaps. Their differences between two substrates under one metal beat predicting none, though for electrons only narrowly without the gaps of over 5 eV, but those between two metals on one substrate didn't: they were 0.44 eV off against 0.38, though 70% of those measured at 0.2 eV or more had the right sign. The works were compared with those of 62 pairs, mostly from liquid drops on ceramics or glass and then raised by 28% (the median by which the solid metals' calculated surface energies exceed their liquids' measured surface tensions), and were 0.76 J/m² too high on average, most of all on nitrides, SiC and diamond, and their differences were worse than predicting none (1.04 against 0.54 J/m²). The dipole is unchecked. Where two metals' barriers were calculated to differ by 0.65 eV or more, the measured difference was typically a third of that, so a ranking of metals is the calculation's, and may not hold in real contacts. The 25 electron barriers that were calculated at 0.6 eV or less, with 1.5 eV or more for holes, were 0.5 eV too low on average. About a fifth of the library was added after this comparison: most of its magnets, ordered alloys and semimetals, every crystal of over 24 atoms, and those with Pr, Nd or a noble gas. Eleven electron barriers with those metals, seven of them Cr's, were then 0.77 eV off, or 0.43 without Cr on BN, which was 2.2 eV too low. Three more were stopped unfinished.", "properties": {"electron barrier": {"bar": "missed, with an error in a change of substrate of 0.63 eV, against a bar of 0.40 and 1.31 for predicting no change", "least_change_taken_as_resolved": "0.65 eV"}, "hole barrier": {"bar": "missed, with an error in a change of substrate of 0.80 eV, against a bar of 0.40 and 1.71 for predicting no change", "least_change_taken_as_resolved": "0.8 eV"}}, "failed": {"a barrier's change between two metals on one substrate": "an error of 0.44 eV, against a bar of 0.40 and 0.38 for predicting no change", "work of separation": "an error in a change of 1.04 J/m², against a bar of 0.45 and 0.54 for predicting no change"}}, "known_limit": "Against measurements of liquid metals on crystals with a gap, this method's works of separation did worse than predicting no change. They are those of ideal, clean faces, and can be many times the measured ones, above all on diamond, SiC and nitrides. Our DFT code often warns that a k-mesh, which is shifted off Γ, lacks the crystal's symmetry. For 107 bulk crystals with that warning, the HSE06 gaps were within 0.1 eV of VASP's. Its effect on the slabs is untested.", "warnings": ["Nothing tests how far the two crystals would react in time, or whether this interface could be grown. Other faces, endings or oxygen contents can give very different values."], "caution": "Some of these results are doubtful; see the notes after them.", "substrate": {"formula": "Sr4P2O", "space_group": "I4/mmm", "lattice_lengths_A": [4.796, 4.796, 15.947], "face": "(101)", "cells_in_the_ending": 1, "outer_planes_before_relaxing": "Sr, P at 0.9 Å, Sr at 1.5 Å, P at 2.1 Å", "on_the_relaxed_bare_face": "each element's outermost atom lies at a depth of 0.0 Å for Sr, 0.7 Å for P and 3.1 Å for O", "hse06_gap_eV": 1.91, "r2scan_rvv10_gap_without_spin_orbit_coupling_eV": 1.52, "spin_orbit_coupling_included": true, "bare_ionisation_energy_eV": 3.08, "bare_electron_affinity_eV": 1.17}, "film": {"formula": "YCu5", "space_group": "P6/mmm", "lattice_lengths_A": [4.995, 4.995, 4.01], "face": "(10-10)", "cells_in_the_ending": 1, "outer_planes_before_relaxing": "Cu, Cu₂ at 0.7 Å, Cu at 1.4 Å, YCu at 2.9 Å", "on_the_relaxed_bare_face": "each element's outermost atom lies at a depth of 0.0 Å for Cu and 2.7 Å for Y", "note": "The lattice lengths are the unstrained crystal's, and the bare levels the strained film's.", "bare_work_function_eV": 4.36}, "fit": "4 cells of YCu₅(10-10) on 2 of Sr₄P₂O(101), with [1-210] along [010], in 79.9 Å² and 142 atoms; the film is strained by +3.8% and −4.0% in the plane and +0.7% along its normal", "values": {"electron_barrier_eV": 0.65, "hole_barrier_eV": 1.26, "work_of_separation_J_per_m2": 1.4, "shortest_distance_across_A": 2.3, "interface_dipole_eV": 2.53}, "standard_errors": {}, "definitions": {"electron_barrier_eV": "The substrate's conduction edge less the Fermi level.", "hole_barrier_eV": "The Fermi level less the substrate's valence edge.", "work_of_separation_J_per_m2": "The energy to part the interface into two relaxed slabs, with the film still strained.", "shortest_distance_across_A": "The shortest distance between an atom of the substrate and one of the film.", "interface_dipole_eV": "How far joining raises the film's levels against the substrate's, from where a common vacuum level puts them."}, "search": ["the learned potential PET-MAD, with D3's dispersion, relaxed 32 placings of 4 pairs of endings, and has a work of separation of 1.56 J/m² for this one", "Sr₄P₂O ends, before relaxing and in one cell of its face, in Sr, P at 0.9 Å, Sr at 1.5 Å, P at 2.1 Å", "YCu₅ ends, before relaxing and in one cell of its face, in Cu, Cu₂ at 0.7 Å, Cu at 1.4 Å, YCu at 2.9 Å"], "other_endings": ["in the same DFT with Sr₄P₂O ending in SrO, Sr at 0.8 Å, P at 1.7 Å, Sr at 2.3 Å and YCu₅ ending in YCu, Cu at 1.4 Å, Cu₂ at 2.2 Å, Cu at 2.9 Å, which ranks 0.26 J/m² behind: electron barrier 0.87 eV, hole barrier 1.04 eV, dipole +1.62 eV and work of separation 1.14 J/m², with a bare ionisation energy of 2.76 eV for Sr₄P₂O, a bare work function of 3.34 eV for YCu₅ and Y–O nearest across (its joined cell's furthest atom, of O, moved 0.63 Å)", "in the same DFT with YCu₅ ending in YCu, Cu at 1.4 Å, Cu₂ at 2.2 Å, Cu at 2.9 Å, which ranks 0.28 J/m² behind: electron barrier −0.08 eV, hole barrier 1.99 eV, dipole +2.25 eV and work of separation 1.11 J/m², with a bare work function of 3.34 eV for YCu₅ and Cu–P nearest across (its joined cell's furthest atom, of Sr, moved 1.10 Å; less sure, for charge in r²SCAN's own bands and a negative barrier)"], "bonding": "shortest distance across 2.30 Å (Cu–P, the film's atom first); contacts within 1.17 times their covalent radii and 0.7 Å of both atoms' shortest: Cu–P 5.0 per nm² at 2.30–2.56 Å, Cu–Sr 15.0 per nm² at 2.80–3.67 Å", "structure": {"cell_A": [[4.796, 0.0, 0.0], [0.0, 16.653, 0.0], [0.0, 0.0, 48.0]], "symbols": "Sr O Sr P Sr P Sr Sr O Sr P Sr P Sr Sr O Sr P Sr P Sr Sr O Sr P Sr P Sr Sr O Sr P Sr P Sr Sr O Sr P Sr P Sr Sr O Sr P Sr P Sr Sr O Sr P Sr P Sr Sr O Sr P Sr P Sr Sr O Sr P Sr P Sr Y Cu Cu Cu Cu Cu Y Cu Cu Cu Cu Cu Y Cu Cu Cu Cu Cu Y Cu Cu Cu Cu Cu Y Cu Cu Cu Cu Cu Y Cu Cu Cu Cu Cu Y Cu Cu Cu Cu Cu Y Cu Cu Cu Cu Cu Y Cu Cu Cu Cu Cu Y Cu Cu Cu Cu Cu Y Cu Cu Cu Cu Cu Y Cu Cu Cu Cu Cu", "substrate_atoms": 70, "positions_from_the_learned_potential_A": [[2.39, 6.71, 6.78], [4.79, 7.31, 6.93], [2.39, 1.1, 8.06], [2.4, 4.09, 8.68], [0.0, 5.97, 8.98], [2.39, 8.3, 9.7], [4.79, 2.88, 10.68], [2.4, 5.6, 11.4], [4.8, 5.61, 11.4], [-0.0, 8.2, 12.19], [2.4, 2.77, 13.06], [-0.0, 4.83, 13.68], [2.4, 6.9, 14.3], [0.0, 1.47, 15.18], [2.4, 4.14, 15.98], [0.0, 4.14, 15.98], [-0.0, 6.82, 16.78], [2.4, 1.39, 17.66], [-0.0, 3.45, 18.28], [2.4, 5.52, 18.9], [0.0, 0.09, 19.77], [2.4, 2.76, 20.57], [0.0, 2.76, 20.57], [-0.0, 5.44, 21.38], [2.4, 0.01, 22.25], [0.0, 2.07, 22.87], [2.41, 4.18, 23.45], [2.48, 7.12, 24.33], [2.34, 1.35, 25.21], [4.73, 1.48, 25.22], [0.12, 4.04, 25.74], [0.32, 6.99, 26.63], [4.65, 0.94, 27.72], [2.27, 2.86, 27.88], [2.82, 5.76, 28.12], [4.79, 15.04, 6.78], [2.39, 15.64, 6.93], [4.79, 9.43, 8.06], [0.0, 12.42, 8.68], [2.4, 14.29, 8.98], [4.79, 16.62, 9.7], [2.4, 11.21, 10.68], [4.8, 13.93, 11.4], [2.4, 13.94, 11.4], [2.4, 16.52, 12.19], [4.8, 11.1, 13.06], [2.4, 13.16, 13.68], [0.0, 15.22, 14.3], [2.4, 9.8, 15.18], [-0.0, 12.47, 15.98], [2.4, 12.47, 15.98], [2.4, 15.14, 16.78], [4.8, 9.72, 17.66], [2.4, 11.78, 18.28], [0.0, 13.84, 18.9], [2.4, 8.42, 19.77], [-0.0, 11.09, 20.57], [2.4, 11.09, 20.57], [2.4, 13.76, 21.38], [4.8, 8.33, 22.25], [2.4, 10.4, 22.87], [4.78, 12.51, 23.45], [4.72, 15.44, 24.32], [0.06, 9.68, 25.21], [2.47, 9.8, 25.22], [2.28, 12.36, 25.74], [2.08, 15.32, 26.62], [2.55, 9.27, 27.72], [0.13, 11.18, 27.88], [4.38, 14.09, 28.12], [1.19, 16.17, 41.22], [3.58, 1.6, 41.16], [3.59, 16.17, 39.77], [4.78, 1.6, 39.07], [2.37, 1.6, 39.08], [1.18, 16.17, 38.4], [3.58, 16.18, 36.92], [1.18, 1.6, 36.91], [1.18, 16.17, 35.47], [2.38, 1.6, 34.77], [4.78, 1.6, 34.77], [3.62, 16.19, 34.09], [1.27, 16.21, 32.56], [3.51, 1.6, 32.56], [3.71, 16.15, 30.89], [0.18, 1.54, 30.67], [2.51, 1.6, 30.15], [1.45, 16.03, 29.79], [1.19, 3.68, 41.22], [3.58, 5.76, 41.16], [3.59, 3.68, 39.77], [4.78, 5.76, 39.07], [2.37, 5.77, 39.08], [1.18, 3.68, 38.4], [3.58, 3.69, 36.92], [1.18, 5.77, 36.91], [1.18, 3.68, 35.47], [2.38, 5.77, 34.77], [4.78, 5.77, 34.77], [3.57, 3.67, 34.1], [1.15, 3.63, 32.58], [3.58, 5.77, 32.7], [3.59, 3.6, 30.94], [4.7, 5.67, 30.61], [2.2, 5.71, 30.84], [1.11, 3.67, 29.7], [1.19, 7.84, 41.22], [3.58, 9.93, 41.16], [3.59, 7.85, 39.77], [4.78, 9.93, 39.07], [2.37, 9.93, 39.08], [1.18, 7.85, 38.4], [3.58, 7.85, 36.92], [1.18, 9.93, 36.91], [1.18, 7.85, 35.47], [2.38, 9.93, 34.77], [4.78, 9.93, 34.77], [3.54, 7.86, 34.09], [1.1, 7.89, 32.55], [3.66, 9.93, 32.56], [3.45, 7.82, 30.89], [4.66, 9.92, 30.16], [2.19, 9.87, 30.67], [0.92, 7.7, 29.77], [1.19, 12.01, 41.22], [3.58, 14.09, 41.16], [3.59, 12.01, 39.77], [4.78, 14.09, 39.07], [2.37, 14.09, 39.08], [1.18, 12.01, 38.4], [3.58, 12.02, 36.92], [1.18, 14.09, 36.91], [1.18, 12.01, 35.47], [2.38, 14.09, 34.77], [4.78, 14.09, 34.77], [3.6, 12.0, 34.1], [1.23, 11.96, 32.58], [3.58, 14.11, 32.7], [3.58, 11.93, 30.95], [0.17, 14.04, 30.84], [2.47, 14.0, 30.61], [1.27, 11.99, 29.7]], "relaxed_positions_A": [[2.39, 6.71, 6.78], [4.79, 7.31, 6.93], [2.39, 1.1, 8.06], [2.4, 4.09, 8.68], [0.0, 5.97, 8.98], [2.39, 8.3, 9.7], [4.79, 2.88, 10.68], [2.4, 5.6, 11.4], [4.8, 5.61, 11.4], [0.0, 8.2, 12.19], [2.4, 2.77, 13.06], [0.0, 4.83, 13.68], [2.4, 6.9, 14.3], [0.0, 1.47, 15.18], [2.4, 4.14, 15.98], [0.0, 4.14, 15.98], [0.0, 6.82, 16.78], [2.4, 1.39, 17.66], [0.0, 3.45, 18.28], [2.4, 5.52, 18.9], [0.0, 0.09, 19.77], [2.4, 2.76, 20.57], [0.0, 2.76, 20.57], [0.0, 5.44, 21.38], [2.4, 0.01, 22.25], [0.0, 2.07, 22.87], [2.42, 4.16, 23.44], [2.47, 7.1, 24.3], [2.37, 1.34, 25.2], [4.76, 1.52, 25.25], [0.14, 4.05, 25.72], [0.32, 6.98, 26.59], [4.72, 0.96, 27.72], [2.32, 2.86, 27.92], [2.83, 5.79, 28.13], [4.79, 15.04, 6.78], [2.39, 15.64, 6.93], [4.79, 9.43, 8.06], [0.0, 12.42, 8.68], [2.4, 14.29, 8.98], [4.79, 16.62, 9.7], [2.4, 11.21, 10.68], [4.8, 13.93, 11.4], [2.4, 13.94, 11.4], [2.4, 16.52, 12.19], [4.8, 11.1, 13.06], [2.4, 13.16, 13.68], [0.0, 15.22, 14.3], [2.4, 9.8, 15.18], [0.0, 12.47, 15.98], [2.4, 12.47, 15.98], [2.4, 15.14, 16.78], [4.8, 9.72, 17.66], [2.4, 11.78, 18.28], [0.0, 13.84, 18.9], [2.4, 8.42, 19.77], [0.0, 11.09, 20.57], [2.4, 11.09, 20.57], [2.4, 13.76, 21.38], [4.8, 8.33, 22.25], [2.4, 10.4, 22.87], [4.77, 12.48, 23.44], [4.72, 15.42, 24.3], [0.03, 9.66, 25.2], [2.44, 9.84, 25.25], [2.26, 12.37, 25.73], [2.08, 15.31, 26.58], [2.47, 9.29, 27.72], [0.07, 11.19, 27.92], [4.36, 14.11, 28.13], [1.19, 16.16, 41.25], [3.58, 1.59, 41.19], [3.59, 16.16, 39.8], [4.78, 1.59, 39.1], [2.37, 1.59, 39.11], [1.18, 16.16, 38.43], [3.59, 16.17, 36.96], [1.19, 1.59, 36.95], [1.19, 16.16, 35.5], [2.39, 1.59, 34.8], [4.78, 1.59, 34.8], [3.62, 16.17, 34.13], [1.25, 16.21, 32.63], [3.51, 1.59, 32.58], [3.69, 16.15, 30.92], [0.2, 1.53, 30.7], [2.53, 1.59, 30.12], [1.4, 16.05, 29.92], [1.19, 3.67, 41.25], [3.58, 5.75, 41.19], [3.59, 3.67, 39.8], [4.78, 5.75, 39.1], [2.37, 5.75, 39.11], [1.18, 3.67, 38.43], [3.59, 3.68, 36.96], [1.19, 5.75, 36.95], [1.19, 3.67, 35.5], [2.39, 5.75, 34.8], [4.78, 5.75, 34.8], [3.56, 3.66, 34.13], [1.15, 3.63, 32.61], [3.6, 5.76, 32.73], [3.6, 3.6, 30.94], [4.72, 5.68, 30.64], [2.22, 5.71, 30.86], [1.12, 3.66, 29.71], [1.19, 7.83, 41.25], [3.58, 9.91, 41.19], [3.59, 7.83, 39.8], [4.78, 9.91, 39.1], [2.37, 9.91, 39.11], [1.18, 7.83, 38.43], [3.59, 7.84, 36.96], [1.19, 9.91, 36.95], [1.19, 7.83, 35.5], [2.39, 9.92, 34.8], [4.78, 9.92, 34.8], [3.55, 7.85, 34.13], [1.13, 7.88, 32.63], [3.67, 9.92, 32.59], [3.48, 7.82, 30.92], [4.65, 9.92, 30.13], [2.18, 9.85, 30.7], [0.98, 7.72, 29.91], [1.19, 11.99, 41.25], [3.58, 14.08, 41.19], [3.59, 11.99, 39.8], [4.78, 14.08, 39.1], [2.37, 14.08, 39.11], [1.18, 11.99, 38.43], [3.59, 12.0, 36.96], [1.19, 14.08, 36.95], [1.19, 12.0, 35.5], [2.39, 14.08, 34.8], [4.78, 14.08, 34.8], [3.61, 11.98, 34.13], [1.23, 11.96, 32.61], [3.57, 14.08, 32.73], [3.57, 11.92, 30.95], [0.16, 14.03, 30.86], [2.46, 14.0, 30.63], [1.26, 11.99, 29.71]], "largest_force_eV_per_A": 0.041}, "notes_on_the_results": {"warnings": ["The slab of Sr₄P₂O carries a field, by which its levels are put 0.13 eV lower at the interface than in its middle. The values are less sure for that."]}, "run_times": ["structure search with the learned potential PET-MAD and D3 (142 atoms): 202 s on 16 vCPUs (AMD EPYC).", "r²SCAN+rVV10 potentials and edges of a bulk crystal in our DFT code (7 atoms): 6 s on 16 vCPUs (AMD EPYC).", "HSE06 band edges of a bulk crystal in our DFT code (7 atoms): 9 s on 16 vCPUs (AMD EPYC).", "r²SCAN+rVV10 relaxation of a slab in our DFT code, 6 runs (70 to 142 atoms): 54 to 1,961 s each on 16 vCPUs (AMD EPYC).", "r²SCAN+rVV10 single point of a slab in our DFT code, 5 runs (70 to 142 atoms): 65 to 621 s each on 16 vCPUs (AMD EPYC, Intel Xeon).", "r²SCAN+rVV10 relaxation of a slab in our DFT code (142 atoms): 5,413 s on 16 vCPUs (AMD EPYC).", "r²SCAN+rVV10 single point of a slab in our DFT code (142 atoms): 877 s on 60 vCPUs (AMD EPYC).", "r²SCAN+rVV10 single point of a slab in our DFT code (142 atoms): 313 s on 60 vCPUs (AMD EPYC).", "r²SCAN+rVV10 single point of a slab in our DFT code, with no result as it stopped with an error, 2 runs: 504 to 633 s each on 16 vCPUs (AMD EPYC, Intel Xeon)."]}